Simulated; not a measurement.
{"series": "Adsorption of O3 on α-Al₂O₃(0001)", "what_changes": "how the surface is ended", "about": "These values are gathered from the members' own records, and the series may have further members that aren't given here. A pair of members is compared in the methods that have both. The methods disagree on it if two put it in opposite orders, each by more than any stated margin, and it's otherwise too close to tell if one is within that margin. Signs are counted likewise. A percentage is null where the mean size is within the margin. Agreement between methods doesn't show that they're right.", "quantities": [{"quantity": "adsorption energy, in eV", "methods_and_checks": ["Plane-wave PAW DFT, with one adsorbate in a periodic slab's cell. A learned potential proposed the poses, r²SCAN+rVV10 relaxed the best, and the other functionals took its lowest structure, which they relaxed again on metals and left as it was elsewhere, so another form may be lower in them. Each value is for the lowest structure found in which the adsorbate stays whole, counted from the clean slab and the free adsorbate, and is negative for binding. A member that reacted in every start, or in effect in its lowest structure, is missing. Reactions weren't searched for and no barrier was calculated, so a member with no remark on a lower product may be only metastable too. Members can also differ in their cell, as each one's coverage shows, and unlike surfaces in their slab's thickness and in how fully they're ended."], "members": [{"member": "bare α-Al₂O₃(0001)", "note": "0.7 per nm²; O bonded to the surface's Al at 1.90 Å", "r²SCAN+rVV10": -1.19, "rev-vdW-DF2": -1.13, "RPBE-D3": -0.96, "HSE06-D3": -0.69, "ωB97M-V": -0.59}, {"member": "chlorinated α-Al₂O₃(0001), with 5.1 terminal Cl and 5.1 bridging OH per nm²", "note": "0.7 per nm²; hydrogen-bonded; its class is unchecked against measurements", "r²SCAN+rVV10": -0.44, "rev-vdW-DF2": -0.33, "RPBE-D3": -0.2, "HSE06-D3": -0.26, "ωB97M-V": -0.35}, {"member": "fluorinated α-Al₂O₃(0001), with 15.3 bridging F per nm²", "note": "0.7 per nm²; no bond to the surface; its class is unchecked against measurements", "r²SCAN+rVV10": -0.21, "rev-vdW-DF2": -0.14, "RPBE-D3": -0.12, "HSE06-D3": -0.14, "ωB97M-V": -0.18}, {"member": "fluorinated α-Al₂O₃(0001), with 5.1 terminal F and 5.1 bridging F per nm²", "note": "0.7 per nm²; O bonded to the surface's Al at 2.05 Å; its class is unchecked against measurements", "r²SCAN+rVV10": -0.71, "rev-vdW-DF2": -0.52, "RPBE-D3": -0.34, "HSE06-D3": -0.45, "ωB97M-V": -0.6}, {"member": "hydroxylated α-Al₂O₃(0001), with 15.3 bridging OH per nm²", "note": "0.7 per nm²; hydrogen-bonded; its class is unchecked against measurements; its own record has a doubt", "r²SCAN+rVV10": -0.46, "rev-vdW-DF2": -0.43, "RPBE-D3": -0.38, "HSE06-D3": -0.26}, {"member": "hydroxylated α-Al₂O₃(0001), with 5.1 terminal OH and 5.1 bridging OH per nm²", "note": "0.7 per nm²; O bonded to the surface's Al at 1.98 Å, with 1 O–H bond of the slab opened; its class is unchecked against measurements", "r²SCAN+rVV10": -0.49, "rev-vdW-DF2": -0.39, "RPBE-D3": -0.13, "HSE06-D3": -0.01, "ωB97M-V": -0.02}], "agreement": {"margin": 0.05, "all methods": {"on_each_member's_sign": {"agree": 5, "disagree": 0, "too_close_to_tell": 1}, "on_each_pair's_order": {"agree": 9, "disagree": 2, "too_close_to_tell": 4}}, "rev-vdW-DF2 against r²SCAN+rVV10": {"on_each_member's_sign": {"agree": 6, "disagree": 0}, "on_each_pair's_order": {"agree": 12, "disagree": 0, "too_close_to_tell": 3}, "mean_difference": 0.0933, "mean_absolute_difference_as_percent_of_the_mean_size": 16.0, "mean_absolute_difference_in_changes_between_members_as_percent_of_their_mean_size": 17.1}, "RPBE-D3 against r²SCAN+rVV10": {"on_each_member's_sign": {"agree": 6, "disagree": 0}, "on_each_pair's_order": {"agree": 10, "disagree": 0, "too_close_to_tell": 5}, "mean_difference": 0.228, "mean_absolute_difference_as_percent_of_the_mean_size": 39.1, "mean_absolute_difference_in_changes_between_members_as_percent_of_their_mean_size": 39.5}, "HSE06-D3 against r²SCAN+rVV10": {"on_each_member's_sign": {"agree": 5, "disagree": 0, "too_close_to_tell": 1}, "on_each_pair's_order": {"agree": 11, "disagree": 1, "too_close_to_tell": 3}, "mean_difference": 0.282, "mean_absolute_difference_as_percent_of_the_mean_size": 48.3, "mean_absolute_difference_in_changes_between_members_as_percent_of_their_mean_size": 54.2}, "ωB97M-V against r²SCAN+rVV10": {"on_each_member's_sign": {"agree": 4, "disagree": 0, "too_close_to_tell": 1}, "on_each_pair's_order": {"agree": 7, "disagree": 1, "too_close_to_tell": 2}, "mean_difference": 0.26, "mean_absolute_difference_as_percent_of_the_mean_size": 42.8, "mean_absolute_difference_in_changes_between_members_as_percent_of_their_mean_size": 68.2}}}]}